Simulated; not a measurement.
{"material": "F-43m ZnSe(110) on P6₃/mmc K₃As(0001)", "family": "junctions of semiconductors and insulators", "design": {"substrate": "K3As", "film": "ZnSe", "fit": 1}, "method": "One abrupt interface between two stoichiometric slabs in vacuum, at 0 K, with the film strained to the substrate. Indices are on the axes of each space group's standard setting. Each crystal was relaxed beforehand in r²SCAN+rVV10 in VASP. The learned potential PET-MAD ranked its faces and endings, and with D3 chose the arrangement, and but for magnetic metals and some other magnets set the film's thinning and inner displacements and each slab's far face, which DFT holds as they are. r²SCAN+rVV10 in our DFT code (PAW, 480 eV, dipole correction) relaxed up to 6 Å on each side of the interface, and the same atoms of each slab alone, for up to three pairs of endings. The values are those of the pair with the highest work of separation less the cost of its two cuts, which is the potential's less what the bare slabs gain in DFT. Band edges are those of the unstrained bulk crystals in HSE06, plus any spin–orbit shift from r²SCAN in VASP, lined up by the atoms' potentials in each slab's middle, and followed to the interface along any field there.", "check_against_measurements": {"summary": "The valence offsets were compared with published measurements on 103 pairs, whatever face was measured, and the conduction offsets on 40, many of them derived from measured gaps. They were 0.91 and 0.93 eV off (root mean square). Half of the valence offsets were within 0.38 eV, but 19 missed by over 1 eV, and the worst by 3.9 eV. Sorted afterwards, those with a face that is said to be made neutral by a partly filled plane, or with a warning of a field, did no better than predicting no change, and those with a gap of over 6 eV were about 1.2 eV off. The work and the dipole are unchecked. About a fifth of the library was added after this comparison: most of its magnets, ordered alloys and semimetals, every crystal of over 24 atoms, and those with Pr, Nd or a noble gas.", "properties": {"valence offset": {"bar": "missed, with a mean error in a change of 0.92 eV, against a bar of 0.35 and 1.76 for predicting no change", "least_change_taken_as_resolved": "0.95 eV"}, "conduction offset": {"bar": "missed, with a mean error in a change of 0.70 eV, against a bar of 0.35 and 1.42 for predicting no change", "least_change_taken_as_resolved": "0.95 eV"}}}, "known_limit": "Our DFT code often warns that a k-mesh, which is shifted off Γ, lacks the crystal's symmetry. For 107 bulk crystals with that warning, the HSE06 gaps were within 0.1 eV of VASP's. Its effect on the slabs is untested.", "warnings": ["Nothing tests how far the two crystals would react in time, or whether this interface could be grown. Other faces, endings or oxygen contents can give very different values."], "caution": "Some of these results are doubtful; see the notes after them.", "substrate": {"formula": "K3As", "space_group": "P6_3/mmc", "lattice_lengths_A": [5.755, 5.755, 10.17], "face": "(0001)", "cells_in_the_ending": 1, "outer_planes_before_relaxing": "K, KAs at 1.7 Å", "on_the_relaxed_bare_face": "each element's outermost atom lies at a depth of 0.0 Å for K and 1.7 Å for As", "hse06_gap_eV": 0.73, "r2scan_rvv10_gap_without_spin_orbit_coupling_eV": 0.5, "spin_orbit_coupling_included": true, "bare_ionisation_energy_eV": 2.46, "bare_electron_affinity_eV": 1.73}, "film": {"formula": "ZnSe", "space_group": "F-43m", "lattice_lengths_A": [5.645, 5.645, 5.645], "face": "(110)", "cells_in_the_ending": 1, "outer_planes_before_relaxing": "ZnSe, ZnSe at 2.0 Å", "on_the_relaxed_bare_face": "each element's outermost atom lies at a depth of 0.0 Å for Se and 0.6 Å for Zn", "note": "The lattice lengths are the unstrained crystal's, and the bare levels the strained film's.", "hse06_gap_eV": 2.34, "r2scan_rvv10_gap_without_spin_orbit_coupling_eV": 1.87, "spin_orbit_coupling_included": true, "bare_ionisation_energy_eV": 6.16, "bare_electron_affinity_eV": 3.82}, "fit": "5 cells of ZnSe(110) on 4 of K₃As(0001), with [001] along [11-20], in 114.7 Å² and 180 atoms; the film is strained by +1.9% and −0.1% in the plane and −0.7% along its normal", "values": {"valence_offset_eV": -2.1, "conduction_offset_eV": -0.48, "work_of_separation_J_per_m2": 0.47, "shortest_distance_across_A": 2.33, "interface_dipole_eV": 1.61, "alignment": "staggered (type II), with the lower conduction edge in ZnSe and the higher valence edge in K₃As"}, "standard_errors": {"valence_offset_eV": 0.2, "conduction_offset_eV": 0.2, "interface_dipole_eV": 0.2}, "definitions": {"valence_offset_eV": "The film's valence edge less the substrate's.", "conduction_offset_eV": "The film's conduction edge less the substrate's.", "work_of_separation_J_per_m2": "The energy to part the interface into two relaxed slabs, with the film still strained.", "shortest_distance_across_A": "The shortest distance between an atom of the substrate and one of the film.", "interface_dipole_eV": "How far joining raises the film's levels against the substrate's, from where a common vacuum level puts them.", "standard_errors": "Rough allowances for tied endings, a field in a slab, charge in r²SCAN's bands or a semimetal's gap on the k-mesh. They aren't statistical, and leave out the method's own error."}, "search": ["the learned potential PET-MAD, with D3's dispersion, relaxed 32 placings, and has a work of separation of 0.44 J/m² for this one", "K₃As ends, before relaxing and in one cell of its face, in K, KAs at 1.7 Å", "ZnSe ends, before relaxing and in one cell of its face, in ZnSe, ZnSe at 2.0 Å"], "other_endings": [], "bonding": "shortest distance across 2.33 Å (Zn–As, the film's atom first); contacts within 1.17 times their covalent radii and 0.7 Å of both atoms' shortest: Zn–As 0.9 per nm² at 2.33 Å, Se–K 7.8 per nm² at 3.09–3.61 Å, Zn–K 1.7 per nm² at 3.26–3.38 Å", "structure": {"cell_A": [[5.755, 0.0, 0.0], [0.0, 19.935, 0.0], [0.0, 0.0, 57.6]], "symbols": "K K As K K K As K K K As K K K As K K K As K K K As K K K As K K K As K K K As K K K As K K K As K K K As K K K As K K K As K K K As K K K As K K K As K K K As K K K As K K K As K Zn Se Zn Se Zn Se Zn Se Zn Se Zn Se Zn Se Zn Se Zn Se Zn Se Zn Se Zn Se Zn Se Zn Se Zn Se Zn Se Zn Se Zn Se Zn Se Zn Se Zn Se Zn Se Zn Se Zn Se Zn Se Zn Se Zn Se Zn Se Zn Se Zn Se Zn Se Zn Se Zn Se Zn Se Zn Se Zn Se Zn Se Zn Se Zn Se Zn Se Zn Se Zn Se Zn Se Zn Se Zn Se Zn Se Zn Se Zn Se Zn Se Zn Se", "substrate_atoms": 80, "positions_from_the_learned_potential_A": [[0.01, 3.33, 6.57], [0.01, 0.0, 8.33], [2.87, 1.65, 8.32], [5.75, 3.32, 10.07], [2.88, 1.66, 11.75], [0.0, 0.0, 13.46], [0.0, 3.32, 13.46], [2.88, 1.66, 15.17], [0.0, 3.32, 16.84], [0.0, 0.0, 18.55], [2.88, 1.66, 18.55], [0.0, 3.32, 20.26], [2.88, 1.66, 21.92], [0.0, 0.0, 23.63], [0.0, 3.32, 23.63], [2.88, 1.66, 25.34], [0.02, 3.18, 27.01], [5.53, 0.01, 29.24], [2.83, 1.75, 28.61], [0.56, 3.54, 30.33], [2.88, 8.31, 6.57], [2.88, 4.98, 8.33], [5.75, 6.64, 8.32], [2.88, 8.31, 10.07], [0.0, 6.64, 11.75], [2.88, 4.98, 13.46], [2.88, 8.31, 13.46], [0.0, 6.64, 15.17], [2.88, 8.31, 16.84], [2.88, 4.98, 18.55], [0.0, 6.64, 18.55], [2.88, 8.31, 20.26], [0.0, 6.64, 21.92], [2.88, 4.98, 23.63], [2.88, 8.31, 23.63], [0.0, 6.64, 25.34], [2.79, 8.48, 27.25], [3.12, 5.07, 28.62], [0.18, 6.6, 28.59], [1.82, 7.78, 31.1], [0.01, 13.29, 6.57], [0.01, 9.97, 8.33], [2.87, 11.62, 8.32], [5.75, 13.29, 10.07], [2.88, 11.63, 11.75], [0.0, 9.97, 13.46], [0.0, 13.29, 13.46], [2.88, 11.63, 15.17], [0.0, 13.29, 16.84], [0.0, 9.97, 18.55], [2.88, 11.63, 18.55], [0.0, 13.29, 20.26], [2.88, 11.63, 21.92], [0.0, 9.97, 23.63], [0.0, 13.29, 23.63], [2.88, 11.63, 25.34], [0.01, 13.24, 27.06], [5.45, 10.01, 29.31], [2.68, 11.7, 28.72], [0.3, 13.47, 30.54], [2.88, 18.28, 6.57], [2.88, 14.95, 8.33], [5.75, 16.61, 8.32], [2.88, 18.27, 10.07], [5.75, 16.61, 11.75], [2.88, 14.95, 13.46], [2.88, 18.27, 13.46], [5.75, 16.61, 15.17], [2.88, 18.27, 16.84], [2.88, 14.95, 18.55], [5.75, 16.61, 18.55], [2.88, 18.27, 20.26], [5.75, 16.61, 21.92], [2.88, 14.95, 23.63], [2.88, 18.27, 23.63], [5.75, 16.61, 25.34], [2.84, 18.4, 27.32], [3.04, 15.05, 28.82], [0.11, 16.58, 28.6], [1.32, 17.58, 31.38], [0.75, 19.54, 50.4], [1.89, 1.6, 51.03], [3.21, 17.55, 48.99], [4.65, 19.54, 48.9], [0.35, 19.54, 46.91], [1.79, 17.54, 46.95], [3.22, 17.54, 44.96], [4.65, 19.53, 44.96], [0.34, 19.53, 42.98], [1.78, 17.54, 42.98], [3.22, 17.54, 41.0], [4.65, 19.53, 41.0], [0.34, 19.53, 39.02], [1.78, 17.54, 39.01], [3.23, 17.55, 37.1], [4.65, 19.54, 36.99], [0.31, 19.56, 35.01], [1.76, 17.55, 35.05], [3.72, 17.55, 33.71], [4.74, 19.54, 32.89], [0.75, 3.59, 50.4], [1.89, 5.59, 51.03], [3.21, 1.6, 48.99], [4.65, 3.59, 48.9], [0.35, 3.59, 46.91], [1.79, 1.6, 46.95], [3.22, 1.59, 44.96], [4.65, 3.58, 44.96], [0.34, 3.58, 42.98], [1.78, 1.59, 42.98], [3.22, 1.59, 41.0], [4.65, 3.58, 41.0], [0.34, 3.58, 39.02], [1.78, 1.59, 39.01], [3.21, 1.59, 37.08], [4.65, 3.59, 37.02], [0.32, 3.58, 35.05], [1.75, 1.59, 35.04], [3.52, 1.59, 33.47], [4.69, 3.61, 33.01], [0.75, 7.58, 50.4], [1.89, 9.57, 51.03], [3.21, 5.59, 48.99], [4.65, 7.58, 48.9], [0.35, 7.58, 46.91], [1.79, 5.58, 46.95], [3.22, 5.58, 44.96], [4.65, 7.57, 44.96], [0.34, 7.57, 42.98], [1.78, 5.58, 42.98], [3.22, 5.58, 41.0], [4.65, 7.57, 41.0], [0.34, 7.57, 39.02], [1.78, 5.58, 39.01], [3.22, 5.59, 37.09], [4.65, 7.58, 37.01], [0.31, 7.6, 35.04], [1.73, 5.6, 35.08], [3.62, 5.62, 33.67], [4.73, 7.61, 32.93], [0.75, 11.57, 50.4], [1.89, 13.56, 51.03], [3.21, 9.57, 48.99], [4.65, 11.57, 48.9], [0.35, 11.56, 46.91], [1.79, 9.57, 46.95], [3.22, 9.57, 44.96], [4.65, 11.56, 44.96], [0.34, 11.56, 42.98], [1.78, 9.57, 42.98], [3.22, 9.57, 41.0], [4.65, 11.56, 41.0], [0.34, 11.56, 39.02], [1.78, 9.57, 39.01], [3.22, 9.57, 37.09], [4.66, 11.56, 37.0], [0.34, 11.57, 35.03], [1.77, 9.58, 35.06], [3.65, 9.63, 33.63], [4.81, 11.57, 32.91], [0.75, 15.56, 50.4], [1.89, 17.55, 51.03], [3.21, 13.56, 48.99], [4.65, 15.55, 48.9], [0.35, 15.55, 46.91], [1.79, 13.56, 46.95], [3.22, 13.55, 44.96], [4.65, 15.55, 44.96], [0.34, 15.55, 42.98], [1.78, 13.55, 42.98], [3.22, 13.55, 41.0], [4.65, 15.55, 41.0], [0.34, 15.55, 39.02], [1.78, 13.55, 39.01], [3.23, 13.56, 37.1], [4.66, 15.55, 37.0], [0.34, 15.53, 35.04], [1.78, 13.55, 35.06], [3.62, 13.52, 33.57], [4.75, 15.54, 32.93]], "relaxed_positions_A": [[0.01, 3.33, 6.57], [0.01, 0.0, 8.33], [2.87, 1.65, 8.32], [5.75, 3.32, 10.07], [2.88, 1.66, 11.75], [0.0, 0.0, 13.46], [0.0, 3.32, 13.46], [2.88, 1.66, 15.17], [0.0, 3.32, 16.84], [0.0, 0.0, 18.55], [2.88, 1.66, 18.55], [0.0, 3.32, 20.26], [2.88, 1.66, 21.92], [0.0, 0.0, 23.63], [0.0, 3.32, 23.63], [2.88, 1.66, 25.34], [0.26, 3.41, 27.24], [5.81, -0.12, 29.3], [2.99, 1.73, 29.13], [1.01, 3.91, 30.93], [2.88, 8.31, 6.57], [2.88, 4.98, 8.33], [5.75, 6.64, 8.32], [2.88, 8.31, 10.07], [0.0, 6.64, 11.75], [2.88, 4.98, 13.46], [2.88, 8.31, 13.46], [0.0, 6.64, 15.17], [2.88, 8.31, 16.84], [2.88, 4.98, 18.55], [0.0, 6.64, 18.55], [2.88, 8.31, 20.26], [0.0, 6.64, 21.92], [2.88, 4.98, 23.63], [2.88, 8.31, 23.63], [0.0, 6.64, 25.34], [2.83, 8.35, 27.07], [3.52, 5.2, 29.24], [0.57, 6.52, 28.61], [1.83, 8.46, 30.93], [0.01, 13.29, 6.57], [0.01, 9.97, 8.33], [2.87, 11.62, 8.32], [5.75, 13.29, 10.07], [2.88, 11.63, 11.75], [0.0, 9.97, 13.46], [0.0, 13.29, 13.46], [2.88, 11.63, 15.17], [0.0, 13.29, 16.84], [0.0, 9.97, 18.55], [2.88, 11.63, 18.55], [0.0, 13.29, 20.26], [2.88, 11.63, 21.92], [0.0, 9.97, 23.63], [0.0, 13.29, 23.63], [2.88, 11.63, 25.34], [0.07, 13.31, 26.99], [5.42, 9.93, 28.94], [2.62, 11.6, 28.75], [0.25, 13.33, 30.48], [2.88, 18.28, 6.57], [2.88, 14.95, 8.33], [5.75, 16.61, 8.32], [2.88, 18.27, 10.07], [5.75, 16.61, 11.75], [2.88, 14.95, 13.46], [2.88, 18.27, 13.46], [5.75, 16.61, 15.17], [2.88, 18.27, 16.84], [2.88, 14.95, 18.55], [5.75, 16.61, 18.55], [2.88, 18.27, 20.26], [5.75, 16.61, 21.92], [2.88, 14.95, 23.63], [2.88, 18.27, 23.63], [5.75, 16.61, 25.34], [2.98, 18.15, 27.32], [3.11, 14.94, 28.91], [0.21, 16.49, 28.53], [1.15, 17.34, 31.44], [0.6, 19.54, 50.24], [1.74, 1.6, 50.87], [3.06, 17.55, 48.83], [4.5, 19.54, 48.74], [0.2, 19.54, 46.76], [1.64, 17.54, 46.8], [3.07, 17.54, 44.8], [4.5, 19.53, 44.8], [0.19, 19.53, 42.82], [1.63, 17.54, 42.82], [3.07, 17.54, 40.84], [4.5, 19.53, 40.84], [0.19, 19.53, 38.86], [1.63, 17.54, 38.86], [3.09, 17.59, 36.91], [4.51, 19.57, 36.85], [0.15, 19.75, 34.8], [1.62, 17.6, 34.9], [3.62, 17.63, 33.56], [4.69, 19.52, 32.66], [0.6, 3.59, 50.24], [1.74, 5.59, 50.87], [3.06, 1.6, 48.83], [4.5, 3.59, 48.74], [0.2, 3.59, 46.76], [1.64, 1.6, 46.8], [3.07, 1.59, 44.8], [4.5, 3.58, 44.8], [0.19, 3.58, 42.82], [1.63, 1.59, 42.82], [3.07, 1.59, 40.84], [4.5, 3.58, 40.84], [0.19, 3.58, 38.86], [1.63, 1.59, 38.86], [2.96, 1.59, 36.78], [4.5, 3.55, 36.88], [0.11, 3.37, 34.83], [1.72, 1.6, 34.7], [3.57, 1.51, 31.37], [4.38, 3.5, 32.86], [0.6, 7.58, 50.24], [1.74, 9.57, 50.87], [3.06, 5.59, 48.83], [4.5, 7.58, 48.74], [0.2, 7.58, 46.76], [1.64, 5.58, 46.8], [3.07, 5.58, 44.8], [4.5, 7.57, 44.8], [0.19, 7.57, 42.82], [1.63, 5.58, 42.82], [3.07, 5.58, 40.84], [4.5, 7.57, 40.84], [0.19, 7.57, 38.86], [1.63, 5.58, 38.86], [3.06, 5.52, 36.89], [4.51, 7.54, 36.88], [0.22, 7.52, 34.9], [1.56, 5.51, 34.91], [3.47, 5.57, 33.46], [4.63, 7.57, 32.8], [0.6, 11.57, 50.24], [1.74, 13.56, 50.87], [3.06, 9.57, 48.83], [4.5, 11.57, 48.74], [0.2, 11.56, 46.76], [1.64, 9.57, 46.8], [3.07, 9.57, 44.8], [4.5, 11.56, 44.8], [0.19, 11.56, 42.82], [1.63, 9.56, 42.82], [3.07, 9.57, 40.84], [4.5, 11.56, 40.84], [0.19, 11.56, 38.86], [1.63, 9.56, 38.86], [3.11, 9.55, 36.95], [4.53, 11.56, 36.88], [0.24, 11.56, 34.9], [1.64, 9.54, 34.96], [3.59, 9.56, 33.61], [4.69, 11.51, 32.85], [0.6, 15.56, 50.24], [1.74, 17.55, 50.87], [3.06, 13.56, 48.83], [4.5, 15.55, 48.74], [0.2, 15.55, 46.76], [1.64, 13.56, 46.8], [3.07, 13.55, 44.8], [4.5, 15.55, 44.8], [0.19, 15.55, 42.82], [1.63, 13.55, 42.82], [3.07, 13.55, 40.84], [4.5, 15.55, 40.84], [0.19, 15.55, 38.86], [1.63, 13.55, 38.86], [3.12, 13.57, 36.94], [4.53, 15.57, 36.87], [0.23, 15.57, 34.88], [1.65, 13.56, 34.95], [3.45, 13.47, 33.39], [4.57, 15.52, 32.84]], "largest_force_eV_per_A": 0.04}, "notes_on_the_results": {"warnings": ["In r²SCAN's narrower gaps the two crystals' bands overlap, so charge that passes between them may make the offsets too small.", "The joined cell has rearranged, moving an atom of K in K₃As by 2.2 Å and an atom of Zn in ZnSe by 1.6 Å, and another search could end elsewhere."]}, "run_times": ["structure search with the learned potential PET-MAD and D3 (180 atoms): 248 s on 16 vCPUs (AMD EPYC).", "r²SCAN+rVV10 potentials and edges of a bulk crystal in our DFT code, 2 runs (2 to 8 atoms): 5 s each on 16 vCPUs (AMD EPYC, Intel Xeon).", "HSE06 band edges of a bulk crystal in our DFT code, 2 runs (2 to 8 atoms): 6 to 9 s each on 16 vCPUs (AMD EPYC).", "r²SCAN+rVV10 relaxation of a slab in our DFT code, 4 runs (80 to 180 atoms): 122 to 3,952 s each on 16 vCPUs (Intel Xeon).", "r²SCAN+rVV10 single point of a slab in our DFT code, 3 runs (80 to 180 atoms): 121 to 893 s each on 16 vCPUs (Intel Xeon)."]}